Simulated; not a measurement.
{"subject": "Diffusion of P in place of Al, with one Al vacancy, along the Σ3 (111)[1-10] symmetric tilt boundary of IrAl (CsCl type)", "series": ["Vacancies, alone or with a guest, diffusing along the Σ3 (111)[1-10] symmetric tilt boundary of IrAl (CsCl type), in which the moving element changes", "Diffusion of P in place of Al, with one Al vacancy, along grain boundaries of IrAl (CsCl type), in which the boundary changes"], "method": "Plane-wave PAW r²SCAN, at a cutoff of 570 eV, with no spin–orbit coupling, zero-point energy, tunnelling or entropy. The periodic cell has 128 sites and one defect, 8.5 Å from its images. Its size is fixed, as are the atoms at its second boundary, 14.5 Å away. The perfect crystal's cell has 128 sites, and meshes that are about as dense. A learned potential proposed the defect's forms and the hops between them, some of several atoms at once, within about 4.5 Å of the boundary. An optimiser of ours then relaxed on r²SCAN's forces the forms that might be lowest, and the forms and saddles of the lowest routes, aiming at 0.03 eV/Å, on 6 k-points and with a Gaussian smearing of 0.25 eV. Those runs had no spin. It passed by those of the host's hops that the potential, corrected by the case's DFT results, put about 0.3 eV or more under their route's top. Hops in which atoms pass from site to site in a ring round the cell, or that take an antisite about half its width from the rest of the defect, were left out. Each relaxed hop was traced from end to end, in steps that move no atom by more than about 1 Å, so a short one may have no points but its ends and its top. No frequencies were calculated. Each energy is a single point on 32 k-points, with a search for lower electronic states, extrapolated from a smearing of 0.15 eV. There the program solves a few k-points and interpolates to the rest, and the search's trials take a coarser mesh. The other methods are such single points on r²SCAN's deciding structures, on 32 k-points, scaled to their own volume of IrAl: PBEsol (330 eV, lengths × 0.9984) and RPBE (330 eV, lengths × 1.0128). Lengths, charges and moments are r²SCAN's. A route is a chain of hops that carries P on without end, at least partly along the named direction, and its migration barrier is its highest point over that defect's lowest form. A guest and its vacancy or extra atom travel together, within about half the cell's width, so routes on which they part are left out. Of the host's atoms only Al was sent from site to site, so forms and routes with antisites weren't sought, though any that turned up count. They could raise or lower the barrier. Each migration barrier counts from the lowest state in its own cell, so where the boundary binds the mover it can have a higher one than the crystal and still carry more.", "known_errors": "In random cases without a gap, a second search, twice as hard and on another potential, changed the easiest direction's value by 0.03 eV on average (2% of the mean value), and by over 0.1 eV in 4 of 32, and the other direction's by 0.02 eV on average (1% of the mean value), and by over 0.1 eV in 3 of 32. In tests, mostly of metals' grain boundaries, a new search in a cell of about twice the area changed the easiest direction's value by 0.15 eV on average (8% of the mean value), and by over 0.1 eV in 7 of 12, and the other direction's by 0.13 eV on average (6% of the mean value), and by over 0.1 eV in 3 of 11. One ordered boundary or interface at 0 K isn't a real one, which is more disordered and has many routes. Perfect IrAl is barely stable against vacancies, and in r²SCAN slightly unstable. ", "lab_check": "Too few measurements could be compared to pass or fail our migration barriers in conducting compounds. The mean error of r²SCAN was 1.56 eV for 3 loosely measured activation energies of guests in films of TiN (205% of their size, with all of ours too high). Such measurements disagree widely, and a film may have open gaps between its grains.", "clean_boundary": {"method": "r²SCAN", "crystal": "CsCl type", "sigma": 3, "disorientation_deg": 60.0, "energy_J_m2": 1.556, "excess_volume_A": 0.63, "work_of_separation_J_m2": 3.53, "roomiest_hole_radius_A": 2.11, "roomiest_hole_radius_in_the_bulk_A": 1.67, "repeat_in_coincidence_cells": 1, "found_by": "A search of 949 trials on interatomic potentials, ranked by the learned PET-MAD, varied the grains' slide, the boundary's number of atoms and its repeat, at the crystal's composition. r²SCAN relaxed the lowest candidates, and this is the lowest of those that ended soundly, or the simplest that ties with it."}, "in_the_perfect_crystal": [{"defect": "P in place of Al, with one Al vacancy", "searched": {"PET-MAD": {"starts": 20, "forms": 4, "paths": 5}, "r²SCAN": {"forms": 2, "paths": 2}}, "forms": [{"form": "A", "P": {"neighbours_A": {"Ir": [2.41, 2.42, 2.42, 2.42, 2.67, 2.68, 2.68, 2.7]}, "next_atom_beyond_those_A": 3.03, "Voronoi_volume_A3": 13.3, "from_the_nearest_Al_site_A": 0.23, "Bader_charge_e": 0.11}, "emptiest_Al_site_before_it_was_emptied": {"neighbours_A": {"Ir": [2.59, 2.59, 2.59, 2.59, 2.59, 2.59, 2.59, 2.59], "Al": [2.99, 2.99, 2.99, 2.99, 2.99, 2.99]}, "next_atom_beyond_those_A": 4.23, "Voronoi_volume_A3": 13.4}, "nearest_atom_to_that_site_now_A": 2.58, "P_to_that_A": 2.77, "over_the_lowest_form_eV": {"r²SCAN": 0.0}}, {"form": "B", "P": {"neighbours_A": {"Ir": [2.46, 2.46, 2.54, 2.54, 2.55, 2.55, 2.62, 2.62], "Al": [2.98, 2.99, 3.02, 3.03, 3.1, 3.1]}, "next_atom_beyond_those_A": 4.18, "Voronoi_volume_A3": 12.9, "from_the_nearest_Al_site_A": 0.09, "Bader_charge_e": 0.1}, "emptiest_Al_site_before_it_was_emptied": {"neighbours_A": {"Ir": [2.59, 2.59, 2.59, 2.59, 2.59, 2.59, 2.59, 2.59], "Al": [2.99, 2.99, 2.99, 2.99, 2.99, 2.99]}, "next_atom_beyond_those_A": 4.23, "Voronoi_volume_A3": 13.4}, "nearest_atom_to_that_site_now_A": 2.6, "P_to_that_A": 4.14, "over_the_lowest_form_eV": {"r²SCAN": 0.43}}], "main_hops": [{"hop": 1, "between_forms": ["A", "A"], "atoms_that_move_A": [["P", 2.54]], "P_at_the_top": {"neighbours_A": {"Ir": [2.19, 2.2, 2.2, 2.2]}, "next_atom_beyond_those_A": 3.34, "Voronoi_volume_A3": 16.2, "Bader_charge_e": 0.45}, "top_over_its_two_ends_eV": {"r²SCAN": [0.76, 0.76]}, "top_over_the_lowest_form_eV": {"r²SCAN": 0.76}}, {"hop": 2, "between_forms": ["A", "B"], "atoms_that_move_A": [["Al", 2.87]], "Al_at_the_top": {"neighbours_A": {"Ir": [2.3, 2.3, 2.33, 2.33]}, "next_atom_beyond_those_A": 3.25, "Voronoi_volume_A3": 17.3, "Bader_charge_e": 2.18}, "top_over_its_two_ends_eV": {"r²SCAN": [2.63, 2.19]}, "top_over_the_lowest_form_eV": {"r²SCAN": 2.63}}], "lowest_route_in_any_direction": {"hops_in_a_repeat": 5, "repeat_A": 2.99, "highest_hop": 2, "migration_barrier_eV": {"r²SCAN": 2.63, "PBEsol": 2.56, "RPBE": 2.32}}}], "at_the_boundary": [{"defect": "P in place of Al, with one Al vacancy", "searched": {"PET-MAD": {"starts": 47, "forms": 22, "paths": 90}, "r²SCAN": {"forms": 9, "paths": 12, "further_tops_looked_at": 16}}, "forms": [{"form": "A", "P": {"height_A": 2.12, "neighbours_A": {"Ir": [2.32, 2.39, 2.4, 2.46, 2.53, 2.54, 2.7]}, "next_atom_beyond_those_A": 3.07, "Voronoi_volume_A3": 14.0, "from_the_nearest_Al_site_A": 0.19, "Bader_charge_e": 0.16}, "emptiest_Al_site_before_it_was_emptied": {"height_A": 3.79, "neighbours_A": {"Ir": [2.5, 2.58, 2.58, 2.58, 2.59, 2.6, 2.6, 2.6], "Al": [2.98, 2.98, 2.98, 3.05, 3.05, 3.05]}, "next_atom_beyond_those_A": 4.22, "Voronoi_volume_A3": 13.3}, "nearest_atom_to_that_site_now_A": 2.38, "P_to_that_A": 2.87, "over_the_lowest_form_eV": {"r²SCAN": 0.0}}, {"form": "B", "P": {"height_A": 1.28, "neighbours_A": {"Ir": [2.26, 2.26, 2.28]}, "next_atom_beyond_those_A": 2.79, "Voronoi_volume_A3": 16.6, "from_the_nearest_Al_site_A": 0.71, "Bader_charge_e": 0.16}, "emptiest_Al_site_before_it_was_emptied": {"height_A": 0.0, "neighbours_A": {"Ir": [2.76, 2.76, 2.76, 2.76, 2.76, 2.76, 2.97, 2.97], "Al": [3.13, 3.13, 3.13, 3.13, 3.13, 3.13]}, "next_atom_beyond_those_A": 4.23, "Voronoi_volume_A3": 17.4}, "nearest_atom_to_that_site_now_A": 2.56, "P_to_that_A": 2.56, "over_the_lowest_form_eV": {"r²SCAN": 0.53}}, {"form": "C", "P": {"height_A": 0.56, "neighbours_A": {"Ir": [2.23, 2.23, 2.34]}, "next_atom_beyond_those_A": 2.65, "Voronoi_volume_A3": 18.7, "from_the_nearest_Al_site_A": 1.31, "Bader_charge_e": 0.14}, "emptiest_Al_site_before_it_was_emptied": {"height_A": 1.96, "neighbours_A": {"Ir": [2.53, 2.53, 2.53, 2.65, 2.65, 2.65, 2.7], "Al": [3.05, 3.05, 3.05, 3.13, 3.13, 3.13]}, "next_atom_beyond_those_A": 3.92, "Voronoi_volume_A3": 15.2}, "nearest_atom_to_that_site_now_A": 1.93, "P_to_that_A": 1.93, "over_the_lowest_form_eV": {"r²SCAN": 0.94}}, {"form": "D", "P": {"height_A": 0.55, "neighbours_A": {"Ir": [2.4, 2.44, 2.47, 2.49, 2.5]}, "next_atom_beyond_those_A": 2.84, "Voronoi_volume_A3": 17.3, "from_the_nearest_Al_site_A": 0.68, "Bader_charge_e": 0.0}, "emptiest_Al_site_before_it_was_emptied": {"height_A": 1.96, "neighbours_A": {"Ir": [2.53, 2.53, 2.53, 2.65, 2.65, 2.65, 2.7], "Al": [3.05, 3.05, 3.05, 3.13, 3.13, 3.13]}, "next_atom_beyond_those_A": 3.92, "Voronoi_volume_A3": 15.2}, "nearest_atom_to_that_site_now_A": 2.34, "P_to_that_A": 2.62, "over_the_lowest_form_eV": {"r²SCAN": 1.07}}, {"form": "E", "P": {"height_A": 0.44, "neighbours_A": {"Ir": [2.41, 2.42, 2.45, 2.51, 2.6], "Al": [2.8, 2.9]}, "next_atom_beyond_those_A": 3.13, "Voronoi_volume_A3": 16.2, "from_the_nearest_Al_site_A": 0.56, "Bader_charge_e": -0.04}, "emptiest_Al_site_before_it_was_emptied": {"height_A": 0.0, "neighbours_A": {"Ir": [2.76, 2.76, 2.76, 2.76, 2.76, 2.76, 2.97, 2.97], "Al": [3.13, 3.13, 3.13, 3.13, 3.13, 3.13]}, "next_atom_beyond_those_A": 4.23, "Voronoi_volume_A3": 17.4}, "nearest_atom_to_that_site_now_A": 2.66, "P_to_that_A": 3.94, "over_the_lowest_form_eV": {"r²SCAN": 1.46}}], "main_hops": [{"hop": 1, "between_forms": ["C", "B"], "atoms_that_move_A": [["P", 1.32]], "P_at_the_top": {"height_A": 0.56, "neighbours_A": {"Ir": [2.23, 2.26, 2.41]}, "next_atom_beyond_those_A": 2.78, "Voronoi_volume_A3": 18.4, "Bader_charge_e": -0.02}, "top_over_its_two_ends_eV": {"r²SCAN": [0.1, 0.51]}, "top_over_the_lowest_form_eV": {"r²SCAN": 1.04}}, {"hop": 2, "between_forms": ["D", "E"], "atoms_that_move_A": [["Al", 2.93]], "Al_at_the_top": {"height_A": 1.05, "neighbours_A": {"Ir": [2.41, 2.47, 2.54, 2.75], "P": [2.65], "Al": [2.99]}, "next_atom_beyond_those_A": 3.12, "Voronoi_volume_A3": 18.5, "Bader_charge_e": 2.1}, "top_over_its_two_ends_eV": {"r²SCAN": [0.74, 0.35]}, "top_over_the_lowest_form_eV": {"r²SCAN": 1.81}}], "lowest_route_along_[1-10]": {"hops_in_a_repeat": 14, "repeat_A": {"[1-10]": 2.12, "[11-2]": 3.67}, "highest_hop": 2, "migration_barrier_eV": {"r²SCAN": 1.81, "PBEsol": 1.93, "RPBE": 1.57}}, "lowest_route_along_[11-2]": {"hops_in_a_repeat": 14, "repeat_A": {"[1-10]": 2.12, "[11-2]": 3.67}, "highest_hop": 2, "migration_barrier_eV": {"r²SCAN": 1.81, "PBEsol": 1.93, "RPBE": 1.57}}}], "result": {"in the perfect crystal": {"migration_barrier_eV": {"r²SCAN": 2.63, "PBEsol": 2.56, "RPBE": 2.32}}, "along [1-10]": {"migration_barrier_eV": {"r²SCAN": 1.81, "PBEsol": 1.93, "RPBE": 1.57}}, "along [11-2]": {"migration_barrier_eV": {"r²SCAN": 1.81, "PBEsol": 1.93, "RPBE": 1.57}}, "with_the_segregation_energy_counted": {"about": "That difference plus the segregation energy is the change in the activation energy of the flux that this defect carries, while it's dilute and in equilibrium with the perfect crystal. A strongly bound one soon fills its sites, and then gains less. Another defect may carry more."}, "log10_rates": {"about": "The common logarithm of (kT/h) exp(−E/kT), per second, with that migration barrier as E. The prefactor is assumed, and entropies and correlation are left out, so it may be off by a few powers of ten. It's for a defect that is already there.", "at_100_C": {"easiest direction": {"r²SCAN": -11.6, "PBEsol": -13.2, "RPBE": -8.3, "spread": 4.9}, "perfect crystal": {"r²SCAN": -22.6, "PBEsol": -21.7, "RPBE": -18.4, "spread": 4.2}}, "at_400_C": {"easiest direction": {"r²SCAN": -0.4, "PBEsol": -1.3, "RPBE": 1.4, "spread": 2.7}, "perfect crystal": {"r²SCAN": -6.5, "PBEsol": -6.0, "RPBE": -4.2, "spread": 2.3}}}}, "structures": {"of": "P in place of Al, with one Al vacancy, at the boundary, relaxed in r²SCAN", "cell_A": [[8.4672, 0.0, 0.0], [4.2336, 7.3328, 0.0], [0.0, 0.0, 28.9184]], "boundary_at_z_A": 14.46, "symbols": "Ir Ir Ir Ir Ir Ir Ir Ir Al Al Al Al Al Al Al Al Al Al Al Al Ir Ir Ir Ir Ir Ir Ir Ir Ir Ir Ir Ir Ir Ir Ir Ir Ir Ir Ir Ir Ir Ir Ir Ir Ir Ir Ir Ir Ir Ir Ir Ir Ir Ir Ir Ir Ir Ir Ir Ir Ir Ir Ir Ir Ir Ir Ir Ir Ir Ir Ir Ir Ir Ir Ir Ir Al Al Al Al Al Al Al Al Al Al Al Al Al Al Al Al Al Al Al Al Al Al Al Al Al Al Al Al Al Al Al Al Al Al Al Al Al Al Al Al Al Al Al Al Al Al Al Al Al Al P", "lowest_form_A": [[3.18, 3.06, 1.29], [3.18, 3.06, 27.63], [5.29, 6.72, 1.29], [5.29, 6.72, 27.63], [7.41, 3.06, 1.29], [7.41, 3.06, 27.63], [9.53, 6.72, 1.29], [9.53, 6.72, 27.63], [3.18, 0.61, 0.0], [1.06, 1.83, 1.96], [1.06, 1.83, 26.96], [5.29, 4.28, 0.0], [3.18, 5.5, 1.96], [3.18, 5.5, 26.96], [7.41, 0.61, 0.0], [5.29, 1.83, 1.96], [5.29, 1.83, 26.96], [9.53, 4.28, 0.0], [7.41, 5.5, 1.96], [7.41, 5.5, 26.96], [3.18, 0.61, 2.98], [1.06, 1.83, 4.67], [3.18, 3.06, 6.38], [3.17, 0.62, 8.09], [1.05, 1.84, 9.89], [3.17, 3.05, 11.47], [3.07, 0.67, 13.05], [3.2, 0.6, 15.66], [3.18, 3.06, 17.39], [1.06, 1.83, 19.09], [3.18, 0.61, 20.81], [3.18, 3.06, 22.52], [1.06, 1.83, 24.24], [3.18, 0.61, 25.94], [5.29, 4.28, 2.97], [3.18, 5.5, 4.66], [5.29, 6.72, 6.38], [5.28, 4.28, 8.08], [3.17, 5.5, 9.78], [5.3, 6.73, 11.47], [5.3, 4.28, 13.17], [5.3, 4.28, 15.75], [5.3, 6.73, 17.39], [3.18, 5.5, 19.1], [5.3, 4.28, 20.82], [5.29, 6.72, 22.52], [3.18, 5.5, 24.24], [5.29, 4.28, 25.94], [7.41, 0.61, 2.97], [5.29, 1.83, 4.67], [7.41, 3.06, 6.39], [7.42, 0.61, 8.08], [5.29, 1.83, 9.81], [7.41, 3.06, 11.5], [7.62, 0.73, 13.12], [7.4, 0.6, 15.71], [7.42, 3.06, 17.39], [5.3, 1.84, 19.1], [7.41, 0.61, 20.81], [7.41, 3.06, 22.52], [5.29, 1.83, 24.24], [7.41, 0.61, 25.94], [9.52, 4.28, 2.97], [7.41, 5.5, 4.67], [9.53, 6.72, 6.39], [9.53, 4.28, 8.08], [7.41, 5.51, 9.81], [9.52, 6.72, 11.61], [9.53, 4.04, 13.12], [9.53, 4.3, 15.71], [9.53, 6.73, 17.41], [7.41, 5.5, 19.1], [9.53, 4.28, 20.81], [9.53, 6.72, 22.52], [7.41, 5.5, 24.24], [9.53, 4.28, 25.94], [3.18, 3.06, 3.79], [3.18, 0.61, 5.53], [1.07, 1.83, 7.26], [3.17, 3.01, 8.99], [3.22, 3.08, 14.48], [1.07, 1.83, 16.36], [3.18, 0.61, 18.19], [3.18, 3.06, 19.93], [1.06, 1.83, 21.67], [3.18, 0.61, 23.41], [3.18, 3.06, 25.13], [5.29, 6.72, 3.79], [5.29, 4.28, 5.5], [3.18, 5.5, 7.23], [5.33, 6.75, 8.99], [5.3, 4.28, 10.67], [3.18, 5.5, 12.44], [5.31, 6.68, 14.48], [3.17, 5.51, 16.39], [5.3, 4.28, 18.23], [5.3, 6.72, 19.93], [3.18, 5.5, 21.67], [5.29, 4.28, 23.42], [5.29, 6.72, 25.13], [7.41, 3.06, 3.8], [7.41, 0.61, 5.5], [5.29, 1.83, 7.26], [7.41, 3.06, 9.0], [7.36, 0.59, 10.64], [5.28, 1.83, 12.44], [7.38, 3.08, 14.49], [5.3, 1.82, 16.39], [7.41, 0.61, 18.21], [7.41, 3.06, 19.93], [5.29, 1.83, 21.67], [7.41, 0.61, 23.41], [7.41, 3.06, 25.13], [9.52, 6.72, 3.8], [9.52, 4.28, 5.5], [7.41, 5.51, 7.26], [9.48, 6.75, 9.03], [9.52, 4.33, 10.64], [7.41, 5.51, 12.44], [9.55, 6.72, 14.41], [7.42, 5.51, 16.39], [9.53, 4.28, 18.21], [9.53, 6.72, 19.93], [7.41, 5.5, 21.67], [9.53, 4.28, 23.41], [9.53, 6.72, 25.13], [1.16, 1.78, 12.34]], "top_of_the_easiest_route_A": [[3.18, 3.06, 1.29], [3.18, 3.06, 27.63], [5.29, 6.72, 1.29], [5.29, 6.72, 27.63], [7.41, 3.06, 1.29], [7.41, 3.06, 27.63], [9.53, 6.72, 1.29], [9.53, 6.72, 27.63], [3.18, 0.61, 0.0], [1.06, 1.83, 1.96], [1.06, 1.83, 26.96], [5.29, 4.28, 0.0], [3.18, 5.5, 1.96], [3.18, 5.5, 26.96], [7.41, 0.61, 0.0], [5.29, 1.83, 1.96], [5.29, 1.83, 26.96], [9.53, 4.28, 0.0], [7.41, 5.5, 1.96], [7.41, 5.5, 26.96], [3.16, 0.63, 2.97], [1.02, 1.87, 4.67], [3.12, 3.1, 6.37], [3.1, 0.67, 8.09], [0.97, 1.91, 9.8], [3.07, 3.17, 11.44], [2.85, 1.0, 13.21], [3.28, 0.38, 15.76], [3.32, 2.94, 17.47], [1.15, 1.76, 19.13], [3.25, 0.55, 20.84], [3.24, 3.01, 22.54], [1.1, 1.8, 24.26], [3.2, 0.6, 25.95], [5.27, 4.29, 2.97], [3.14, 5.53, 4.66], [5.24, 6.77, 6.38], [5.22, 4.35, 8.09], [3.09, 5.59, 9.78], [5.19, 6.82, 11.54], [4.99, 4.32, 13.26], [5.42, 4.26, 15.74], [5.41, 6.63, 17.45], [3.27, 5.42, 19.13], [5.37, 4.21, 20.84], [5.35, 6.67, 22.54], [3.21, 5.47, 24.26], [5.31, 4.26, 25.95], [7.39, 0.63, 2.97], [5.26, 1.87, 4.66], [7.36, 3.11, 6.38], [7.33, 0.68, 8.08], [5.2, 1.92, 9.79], [7.3, 3.15, 11.54], [7.17, 0.59, 13.21], [7.52, 0.51, 15.71], [7.5, 2.96, 17.41], [5.4, 1.74, 19.12], [7.49, 0.55, 20.84], [7.47, 3.01, 22.54], [5.33, 1.8, 24.25], [7.43, 0.6, 25.95], [9.51, 4.29, 2.97], [7.37, 5.53, 4.66], [9.47, 6.77, 6.37], [9.45, 4.35, 8.08], [7.3, 5.58, 9.81], [9.36, 6.84, 11.47], [9.45, 4.52, 13.09], [9.84, 4.06, 15.7], [9.65, 6.63, 17.4], [7.51, 5.42, 19.1], [9.6, 4.21, 20.83], [9.58, 6.67, 22.54], [7.45, 5.47, 24.26], [9.55, 4.26, 25.95], [3.15, 3.08, 3.78], [3.13, 0.65, 5.5], [0.99, 1.89, 7.26], [3.09, 3.13, 8.94], [3.05, 0.72, 10.72], [1.17, 1.72, 16.47], [3.29, 0.52, 18.24], [3.27, 2.98, 19.95], [1.13, 1.78, 21.69], [3.22, 0.57, 23.42], [3.2, 3.03, 25.13], [5.26, 6.75, 3.79], [5.25, 4.32, 5.5], [3.11, 5.56, 7.22], [5.21, 6.8, 8.99], [5.2, 4.37, 10.72], [3.06, 5.62, 12.38], [5.35, 6.71, 14.5], [3.32, 5.42, 16.45], [5.4, 4.19, 18.25], [5.38, 6.65, 19.95], [3.24, 5.44, 21.69], [5.34, 4.24, 23.42], [5.32, 6.7, 25.13], [7.38, 3.08, 3.79], [7.36, 0.66, 5.5], [5.23, 1.89, 7.23], [7.32, 3.13, 9.0], [7.32, 0.72, 10.7], [5.18, 1.9, 12.47], [9.04, 2.1, 13.4], [5.37, 1.76, 16.33], [7.52, 0.52, 18.24], [7.5, 2.98, 19.93], [5.36, 1.78, 21.68], [7.46, 0.57, 23.42], [7.44, 3.03, 25.13], [9.5, 6.75, 3.79], [9.48, 4.32, 5.49], [7.34, 5.56, 7.24], [9.44, 6.8, 8.97], [9.41, 4.35, 10.64], [7.25, 5.61, 12.56], [9.45, 6.69, 14.47], [7.6, 5.3, 16.3], [9.63, 4.19, 18.2], [9.62, 6.65, 19.93], [7.48, 5.44, 21.68], [9.57, 4.24, 23.42], [9.56, 6.7, 25.13], [2.88, 3.28, 13.97]]}, "run_times": ["search for forms and paths on the learned potential PET-MAD (127 atoms): 614 s on 16 vCPUs (Intel Xeon).", "r²SCAN relaxations of forms, paths and saddles in the DFT code, 41 runs (127 atoms): 156 to 4,834 s each on 8 vCPUs (AMD EPYC, AMD EPYC 9755, Intel Xeon, Intel Xeon 6975P-C).", "search for forms and paths on the learned potential PET-MAD, 16 runs (127 atoms): 2 to 178 s each on 8 vCPUs (AMD EPYC, Intel Xeon).", "r²SCAN single point, with a search for lower electronic states, in the DFT code, 11 runs (127 atoms): 41 to 48 s each on one H100.", "PBEsol stresses of the perfect crystal, for its lattice, in the DFT code (2 atoms): 8 s on 16 vCPUs (AMD EPYC).", "PBEsol single point, with a search for lower electronic states, in the DFT code, 4 runs (127 atoms): 18 to 32 s each on one H100.", "RPBE stresses of the perfect crystal, for its lattice, in the DFT code (2 atoms): 8 s on 16 vCPUs (AMD EPYC).", "RPBE single point, with a search for lower electronic states, in the DFT code, 4 runs (127 atoms): 19 to 24 s each on one H100.", "r²SCAN single point, with a search for lower electronic states, in the DFT code (128 atoms): 44 s on one H200.", "PBEsol single point, with a search for lower electronic states, in the DFT code (128 atoms): 16 s on one H200.", "RPBE single point, with a search for lower electronic states, in the DFT code (128 atoms): 17 s on one H200.", "r²SCAN single point, with a search for lower electronic states, in the DFT code (128 atoms): 322 s on 16 vCPUs (AMD EPYC).", "PBEsol single point, with a search for lower electronic states, in the DFT code (128 atoms): 93 s on 16 vCPUs (AMD EPYC).", "RPBE single point, with a search for lower electronic states, in the DFT code (128 atoms): 83 s on 16 vCPUs (AMD EPYC)."]}